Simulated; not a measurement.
{"formula": "Cs2PaS3", "space_group": "C2/m", "property": "effective masses", "method": {"name": "r²SCAN+rVV10 without spin–orbit coupling or phonons, as the bare bands' conductivity masses, averaged over each edge's carriers at 300 K", "program": "The DFT code and BoltzTraP2 26.3.1"}, "notes": ["A carrier's mass is the harmonic mean over directions.", "The distance to the next band is the least at one k-point, among the states within 0.1 eV of the edge.", "The moments are held in their order, which a real crystal may have lost at 300 K. Another order, even of nearly the same energy, can halve or double a heavy mass.", "Values are capped at 50 mₑ. A heavier mass is only rough, and the interpolation's noise can make it far too light.", "In reality an actinide's 5f bands are much changed by spin–orbit coupling and by correlation, which are left out, so the figures for any edge that is made of them are only a rough guide.", "Coordinates of k are in the reciprocal axes of the conventional cell.", "The remaining notes are on the crystal's structure and ground state.", "Few compounds of Pa have been made, so a missing competing phase is likelier than usual.", "A partly filled 5f shell has several states in r²SCAN, and a calculation can end in one that is up to 0.1 eV per atom above the lowest, with another gap and another ranking of the magnetic orders.", "r²SCAN puts the filled 5f levels of protactinium too high and the empty ones too low, so the real gap may be much wider than r²SCAN's.", "With spin–orbit coupling a gap in r²SCAN+rVV10 is usually too narrow, so it needn't be nearer the real one than the gap without.", "r²SCAN+rVV10 can choose the wrong magnetic order, or give one to a crystal that really has none."], "caution": "Some of these results are doubtful; see the notes after them.", "values": {"electron_mass_mₑ": 3.9, "electron_masses_by_direction_mₑ": {"at 9° from a": 3.2, "at 9° from the normal to the ab plane": 3.6, "along b": 5.7}, "electron_density_of_states_mass_mₑ": 4.7, "effective_density_of_conduction_states_at_300_K_per_cm3": 2.6e+20, "conduction_bottom_at": "zone-boundary point k = (0.5, 0.5, −0.5)", "distance_to_the_next_conduction_band_of_its_spin_eV": 0.1, "hole_mass_mₑ": "over 50", "hole_masses_by_direction_mₑ": {"at 2° from a": "over 50", "along b": "over 50", "at 2° from the normal to the ab plane": "over 50"}, "hole_density_of_states_mass_mₑ": 27, "effective_density_of_valence_states_at_300_K_per_cm3": 3.5e+21, "valence_top_at": "Γ", "distance_to_the_next_valence_band_of_its_spin_eV": 1.95}, "structure": {"cell": {"a": 7.557, "b": 13.015, "c": 8.425, "beta": 107.54}, "sites": [["Cs", "2a", 0, 0, 0], ["Cs", "2d", 0, 0.5, 0.5], ["Cs", "4g", 0, 0.3518, 0], ["Pa", "4h", 0, 0.1679, 0.5], ["S", "4i", 0.1717, 0, 0.6871], ["S", "8j", 0.2355, 0.1974, 0.305]], "relaxed_in": "r²SCAN+rVV10", "starting_structure": "a guess, made by putting other elements into another crystal's structure, and relaxing or resizing it with learned potentials"}, "ground_state": {"method": "r²SCAN+rVV10", "program": "dft", "energy_above_hull_meV_per_atom": 0, "magnetic_order": "antiferromagnetic"}, "notes_on_the_results": {"notes": ["Holes, whose edge lies at Γ: 450 mₑ at 2° from a, 760 along b and 1400 at 2° from the normal to the ab plane, with a harmonic mean of 710. Their density-of-states mass, with all bands and valleys, is 26.9 mₑ. At the edge's own wavevector, the next band of its spin lies 1.95 eV lower. Among the states within 0.1 eV of the edge, that vertical distance is no smaller.", "The gap of these bands, 0.81 eV, is well under HSE06's, 2.41, so their edges may be other states than the real ones, or have other shapes.", "The remaining notes are on the crystal's structure and ground state.", "The ground state's moments on protactinium are the spins alone, without the orbital moments that spin–orbit coupling brings. The real moments on protactinium, and their order, may be quite different, or they may vanish."], "on_the_method": {"known_error": "We have no test on magnets or on bands as narrow as its electrons' and holes', whose masses depend strongly on the functional, and whose real carriers often hop as small polarons."}}, "run_times": {"this_property": ["r²SCAN+rVV10 single point with band energies, 4 runs (12 atoms, 100 k-points, spin-polarised): from 26 s (bands at 55 k-points) to 2.0 min (bands at 320 k-points) on 16 vCPUs, summing to 4.5 min.", "BoltzTraP2, band interpolation and Boltzmann transport (12 atoms, 10 bands, 310 irreducible k-points): 9 s on 4 vCPUs (Intel Xeon).", "Together these used 72 vCPU-minutes."]}}